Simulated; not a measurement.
{"series": "Adsorption of the compounds MCl5 on fluorinated α-Al₂O₃(0001), with 15.3 bridging F per nm²", "what_changes": "the central atom M", "about": "These values are gathered from the members' own records, and the series may have further members that aren't given here. A pair of members is compared in the methods that have both. The methods disagree on it if two put it in opposite orders, each by more than any stated margin, and it's otherwise too close to tell if one is within that margin. Signs are counted likewise. A percentage is null where the mean size is within the margin. Agreement between methods doesn't show that they're right.", "quantities": [{"quantity": "adsorption energy, in eV", "methods_and_checks": ["Plane-wave PAW DFT, with one adsorbate in a periodic slab's cell. A learned potential proposed the poses, r²SCAN+rVV10 relaxed the best, and the other functionals took its lowest structure, which they relaxed again on metals and left as it was elsewhere, so another form may be lower in them. Each value is for the lowest structure found in which the adsorbate stays whole, counted from the clean slab and the free adsorbate, and is negative for binding. A member that reacted in every start, or in effect in its lowest structure, is missing. Reactions weren't searched for and no barrier was calculated, so a member with no remark on a lower product may be only metastable too. Members can also differ in their cell, as each one's coverage shows, and unlike surfaces in their slab's thickness and in how fully they're ended."], "members": [{"member": "NbCl5", "note": "0.7 per nm²; no bond to the surface; its class is unchecked against measurements", "r²SCAN+rVV10": -0.39, "rev-vdW-DF2": -0.31, "RPBE-D3": -0.39, "HSE06-D3": -0.58, "ωB97M-V": -0.44}, {"member": "MoCl5", "note": "0.7 per nm²; no bond to the surface; its class is unchecked against measurements", "r²SCAN+rVV10": -0.42, "rev-vdW-DF2": -0.34, "RPBE-D3": -0.41, "HSE06-D3": -0.63, "ωB97M-V": -0.5}, {"member": "TaCl5", "note": "0.7 per nm²; no bond to the surface; its class is unchecked against measurements", "r²SCAN+rVV10": -0.38, "rev-vdW-DF2": -0.3, "RPBE-D3": -0.39, "HSE06-D3": -0.58, "ωB97M-V": -0.43}, {"member": "WCl5", "note": "0.7 per nm²; no bond to the surface; its class is unchecked against measurements", "r²SCAN+rVV10": -0.39, "rev-vdW-DF2": -0.32, "RPBE-D3": -0.43, "HSE06-D3": -0.59, "ωB97M-V": -0.43}], "agreement": {"margin": 0.05, "all methods": {"on_each_member's_sign": {"agree": 4, "disagree": 0}, "on_each_pair's_order": {"agree": 0, "disagree": 0, "too_close_to_tell": 6}}, "rev-vdW-DF2 against r²SCAN+rVV10": {"on_each_member's_sign": {"agree": 4, "disagree": 0}, "on_each_pair's_order": {"agree": 0, "disagree": 0, "too_close_to_tell": 6}, "mean_difference": 0.0775, "mean_absolute_difference_as_percent_of_the_mean_size": 19.6, "mean_absolute_difference_in_changes_between_members_as_percent_of_their_mean_size": null}, "RPBE-D3 against r²SCAN+rVV10": {"on_each_member's_sign": {"agree": 4, "disagree": 0}, "on_each_pair's_order": {"agree": 0, "disagree": 0, "too_close_to_tell": 6}, "mean_difference": -0.01, "mean_absolute_difference_as_percent_of_the_mean_size": 3.8, "mean_absolute_difference_in_changes_between_members_as_percent_of_their_mean_size": null}, "HSE06-D3 against r²SCAN+rVV10": {"on_each_member's_sign": {"agree": 4, "disagree": 0}, "on_each_pair's_order": {"agree": 0, "disagree": 0, "too_close_to_tell": 6}, "mean_difference": -0.2, "mean_absolute_difference_as_percent_of_the_mean_size": 50.6, "mean_absolute_difference_in_changes_between_members_as_percent_of_their_mean_size": null}, "ωB97M-V against r²SCAN+rVV10": {"on_each_member's_sign": {"agree": 4, "disagree": 0}, "on_each_pair's_order": {"agree": 0, "disagree": 0, "too_close_to_tell": 6}, "mean_difference": -0.055, "mean_absolute_difference_as_percent_of_the_mean_size": 13.9, "mean_absolute_difference_in_changes_between_members_as_percent_of_their_mean_size": null}}}]}